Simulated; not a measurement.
{"formula": "AgCd2GaTe4", "space_group": "I-42m", "property": "effective masses", "method": {"name": "r²SCAN+rVV10 without spin–orbit coupling or phonons, as the bare bands' conductivity masses, averaged over each edge's carriers at 300 K", "program": "The DFT code and BoltzTraP2 26.3.1", "known_error": "In our tests against HSE06 with spin–orbit coupling, r²SCAN's mean masses were 8% off for the electrons of 12 semiconductors and 13% off for the holes of nine, which were mostly too light."}, "notes": ["A carrier's mass is the harmonic mean over directions.", "The distance to the next band is the least at one k-point, among the states within 0.1 eV of the edge.", "Spin–orbit coupling on its heavy atoms can change the masses markedly.", "The remaining notes are on the crystal's structure and ground state.", "r²SCAN+rVV10 puts Cu's and Ag's filled d levels too high, so such a compound's gap is typically 0.6 to 1.1 eV too narrow, and can close.", "With spin–orbit coupling a gap in r²SCAN+rVV10 is usually too narrow, so it needn't be nearer the real one than the gap without."], "structure": {"cell": {"a": 6.426, "c": 12.538}, "sites": [["Ag", "2a", 0, 0, 0], ["Cd", "4d", 0, 0.5, 0.25], ["Ga", "2b", 0, 0, 0.5], ["Te", "8i", 0.2396, 0.2396, 0.3823]], "relaxed_in": "r²SCAN+rVV10", "starting_structure": "a guess, made by putting other elements into another crystal's structure, and relaxing or resizing it with learned potentials"}, "values": {"electron_mass_mₑ": 0.098, "electron_masses_by_direction_mₑ": {"in the ab plane": 0.099, "along c": 0.096}, "electron_density_of_states_mass_mₑ": 0.092, "effective_density_of_conduction_states_at_300_K_per_cm3": 6.9e+17, "conduction_bottom_at": "Γ", "distance_to_the_next_conduction_band_eV": 1.43, "hole_mass_mₑ": 0.56, "hole_masses_by_direction_mₑ": {"in the ab plane": 0.63, "along c": 0.46}, "hole_density_of_states_mass_mₑ": 0.71, "effective_density_of_valence_states_at_300_K_per_cm3": 1.5e+19, "valence_top_at": "Γ", "distance_to_the_next_valence_band_eV": 0.03}, "ground_state": {"method": "r²SCAN+rVV10", "program": "dft", "energy_above_hull_meV_per_atom": 6, "magnetic_order": "none"}, "run_times": {"this_property": ["r²SCAN+rVV10 single point with band energies (8 atoms, 5×5×5 k-mesh, bands at 27 k-points): 20 s on 4 vCPUs (AMD EPYC).", "r²SCAN+rVV10 single point with band energies, 5 runs (8 atoms, 5×5×5 k-mesh): from 21 s (bands at 226 k-points) to 62 s (bands at 320 k-points) on 16 vCPUs, summing to 3.2 min.", "BoltzTraP2, band interpolation and Boltzmann transport (8 atoms, 4 bands, 586 irreducible k-points): 9 s on 4 vCPUs (Intel Xeon).", "Together these used 53 vCPU-minutes."]}}